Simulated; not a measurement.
{"formula": "Ba5Pd2O9", "space_group": "P321", "property": "orbital make-up of the electronic states", "method": {"name": "r²SCAN, with Löwdin's projections of the states", "program": "our DFT code", "known_error": "In our tests on 61 crystals, our DFT code and VASP agreed within 0.05 eV on a centre and 1 point on a share nine times in ten, but another choice of orbitals often changes a share by 10 to 60% of itself, and typically moves a centre by 0.1 eV, or by 0.3 for an early metal's d and 0.7 for a metal's p."}, "notes": ["Our DFT code projects the states on free atoms' orbitals, made orthogonal by Löwdin's method, and our own script averages over energy, so counts and shares are approximate.", "A shell's centre is the mean energy of the middle 80% of its filled states, over all its element's atoms, and its marks are the means around their 10% and 90% points. Its count includes its share of the bonds, so a formally empty shell has one too.", "What a shell has below the lowest energy that is counted, as in the 2s bands of N, O and F, is left out, so its count can be short.", "Energies are from the valence-band top, and states are counted down to −12 eV, or −17 for Ba 5p. A shell may have gaps between its marks, so its centre is a mean and needn't be a level. Weight in a distant band can pull a mark far out, and the centre too.", "The shares of the highest filled and the lowest empty state are means over any states that are degenerate with them. Those within 0.3 eV can differ, since a flatter band nearby can outweigh that state.", "The rest of the states lies in shells that aren't named, such as most elements' outer s, or in no orbital, as between the atoms. Most metals' empty p shells aren't projected on, so their neighbours' counts and shares take in part of that weight.", "The empty d shell of Ba is projected on for the shares, and not for the counts.", "The d shell of Ba is wide enough to take in part of the neighbours' states, so its weight in the filled states can be too high.", "These states are calculated without spin–orbit coupling, which would split Ba 5p.", "The remaining notes are on the crystal's structure and ground state.", "In our tests on compounds of Rh, Ir, Pd, Pt or Au with oxygen or a halogen, the gap in r²SCAN was typically 30 to 50% narrower than HSE06's, which may itself be too wide."], "structure": {"cell": {"a": 10.175, "c": 8.858}, "sites": [["Ba", "1a", 0, 0, 0], ["Ba", "2d", "1/3", "2/3", 0.247], ["Ba", "3e", 0.6333, 0, 0], ["Ba", "3f", 0.6709, 0, 0.5], ["Ba", "6g", 0.033, 0.3359, 0.7359], ["Pd", "2c", 0, 0, 0.3479], ["Pd", "2d", "1/3", "2/3", 0.5934], ["Pd", "2d", "1/3", "2/3", 0.898], ["O", "3f", 0.1491, 0, 0.5], ["O", "6g", 0.0075, 0.8338, 0.2237], ["O", "6g", 0.171, 0.6501, 0.7461], ["O", "6g", 0.1759, 0.4907, 0.0228], ["O", "6g", 0.1768, 0.4953, 0.469]], "relaxed_in": "r²SCAN", "starting_structure": "a guess, made by putting other elements into another crystal's structure, and relaxing or resizing it with learned potentials"}, "values": {"filled_shells": {"Ba 5p": {"electrons_per_atom": 5.8, "centre_eV": -11.22, "lower_mark_eV": -11.7, "upper_mark_eV": -10.0}, "Pd 4d": {"electrons_per_atom": 8.0, "centre_eV": -3.81, "lower_mark_eV": -5.4, "upper_mark_eV": -0.5}, "O 2p": {"electrons_per_atom": 5.2, "centre_eV": -2.12, "lower_mark_eV": -5.0, "upper_mark_eV": -0.5}}, "shares_within_0.3_eV_of_the_valence_band_top_percent": {"O 2p": 68, "Pd 4d": 24, "Ba 5d": 3, "the rest": 5}, "shares_within_0.3_eV_of_the_conduction_band_bottom_percent": {"O 2p": 47, "Pd 4d": 39, "Ba 5d": 6, "the rest": 7}, "shares_of_the_highest_filled_state_percent": {"O 2p": 74, "Pd 4d": 19, "Ba 5d": 2, "the rest": 5}, "shares_of_the_lowest_empty_state_percent": {"O 2p": 45, "Pd 4d": 39, "Ba 5d": 11, "the rest": 5}}, "ground_state": {"method": "r²SCAN", "program": "our DFT code", "energy_above_hull_meV_per_atom": 0, "magnetic_order": "none"}, "notes_on_the_results": {"notes": ["The highest energy at which Ba 5p holds most of the states is −10.49 eV, and the next band begins 4.55 eV above that."]}, "run_times": {"this_property": ["Our DFT code, r²SCAN single point with density of states, 2 runs (48 atoms, 3×3×3 k-mesh, 7×7×7 k-mesh for the density of states): 4.5 to 4.9 min each on 16 vCPUs (AMD EPYC).", "Of these, the runs added for the analysis of the shells (methods run: r²SCAN) used 79 vCPU-minutes.", "Of these, the runs added for the analysis of the band edges (methods run: r²SCAN) used 72 vCPU-minutes.", "A calculation may also rest on runs that weren't added for it."]}}